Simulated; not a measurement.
{"formula": "Pd3AuSn6", "space_group": "R-3m", "property": "plasma frequency and Fermi velocity", "method": {"name": "r²SCAN", "program": "The DFT code and BoltzTraP2 26.3.1", "known_error": "In our tests on 28 metals, its plasma frequencies missed the measured ones by 13% in the median and were mostly too high, most of all in the magnets Fe and FeSn, at 1.7 and 2.6 times the measured."}, "notes": ["BoltzTraP2 interpolated the bands from 1909 irreducible k-points. The sums over the Fermi surface are at 300 K, without spin–orbit coupling. The plasma frequency is Drude's, unscreened. All electrons are taken to have one mean free path λ, which isn't calculated. Correlations that make electrons heavier are left out."], "structure": {"cell": {"a": 4.419, "c": 39.393}, "sites": [["Pd", "3a", 0, 0, 0], ["Pd", "6c", 0, 0, 0.43], ["Au", "3b", 0, 0, 0.5], ["Sn", "6c", 0, 0, 0.073], ["Sn", "6c", 0, 0, 0.2032], ["Sn", "6c", 0, 0, 0.36]], "relaxed_in": "r²SCAN", "starting_structure": "a guess, made by putting other elements into another crystal's structure, and relaxing or resizing it with learned potentials"}, "values": {"plasma_frequency_eV": 5.76, "rms_fermi_velocity_1e5_m_per_s": 9.39, "resistivity_times_mean_free_path_1e-16_ohm_m2": 14.4, "lowest_plasma_frequency_eV": 4.47, "highest_plasma_frequency_eV": 6.3, "resistivity_times_mean_free_path_along_best_axis_1e-16_ohm_m2": 12.1, "resistivity_times_mean_free_path_along_worst_axis_1e-16_ohm_m2": 23.0}, "ground_state": {"method": "r²SCAN", "program": "dft", "energy_above_hull_meV_per_atom": 3, "magnetic_order": "none"}, "notes_on_the_results": {"notes": ["The plasma frequency is 6.30 eV in the ab plane and 4.47 along c, with a root mean square of 5.76. On their own k-mesh, these sums have 0.32 states per eV and atom at the Fermi level.", "The resistivity times λ is 12.1 × 10⁻¹⁶ Ω m² in the ab plane and 23.0 along c, with a harmonic mean of 14.4."]}, "run_times": {"this_property": ["r²SCAN single point with band energies (10 atoms, 196 k-points, bands at 49 k-points): 20 s on 4 vCPUs (AMD EPYC).", "r²SCAN single point with band energies, 9 runs (10 atoms, 196 k-points): from 10 s (bands at 111 k-points) to 35 s (bands at 954 k-points) on 16 vCPUs (AMD EPYC), summing to 3.5 min.", "BoltzTraP2, band interpolation and Boltzmann transport, 5 runs (10 atoms, 9 bands): from 9 s (49 irreducible k-points) to 34 s (1,909 irreducible k-points) on 4 vCPUs (AMD EPYC), summing to 78 s.", "Together these used 63 vCPU-minutes."]}}